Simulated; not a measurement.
{"material": "6H SiC(0001)B on P-3m1 Hf₂N₂S(0001)", "family": "junctions of semiconductors and insulators", "design": {"substrate": "Hf2N2S", "film": "SiC 6H", "fit": 1}, "method": "One abrupt interface between two stoichiometric slabs in vacuum, at 0 K, with the film strained to the substrate. Indices are on the axes of each space group's standard setting. Each crystal was relaxed beforehand in r²SCAN+rVV10 in VASP. The learned potential PET-MAD ranked its faces and endings, and with D3 chose the arrangement, and but for magnetic metals and some other magnets set the film's thinning and inner displacements and each slab's far face, which DFT holds as they are. r²SCAN+rVV10 in our DFT code (PAW, 480 eV, dipole correction) relaxed up to 6 Å on each side of the interface, and the same atoms of each slab alone, for up to three pairs of endings. The values are those of the pair whose joined cell has the lowest energy in that DFT, once their unlike far faces are allowed for. The joined cells have the same atoms, and what one far face costs more than another is taken from single points of the same method, on slabs as wide as one repeat of the ending, which have those far faces, as the potential relaxed them, under the same top. Band edges are those of the unstrained bulk crystals in HSE06, plus any spin–orbit shift, lined up by the atoms' potentials in each slab's middle, and followed to the interface along any field there. The spin–orbit shifts of Hf₂N₂S are from r²SCAN in VASP.", "check_against_measurements": {"summary": "The valence offsets were compared with published measurements on 103 pairs, whatever face was measured, and the conduction offsets on 40, many of them derived from measured gaps. They were 0.91 and 0.93 eV off (root mean square). Half of the valence offsets were within 0.38 eV, but 19 missed by over 1 eV, and the worst by 3.9 eV. Sorted afterwards, those with a face that is said to be made neutral by a partly filled plane, or with a warning of a field, did no better than predicting no change, and those with a gap of over 6 eV were about 1.2 eV off. The work and the dipole are unchecked. About a fifth of the library was added after this comparison: most of its magnets, ordered alloys and semimetals, every crystal of over 24 atoms, and those with Pr, Nd or a noble gas.", "properties": {"valence offset": {"bar": "missed, with a mean error in a change of 0.92 eV, against a bar of 0.35 and 1.76 for predicting no change", "least_change_taken_as_resolved": "0.95 eV"}, "conduction offset": {"bar": "missed, with a mean error in a change of 0.70 eV, against a bar of 0.35 and 1.42 for predicting no change", "least_change_taken_as_resolved": "0.95 eV"}}}, "warnings": ["Nothing tests how far the two crystals would react in time, or whether this interface could be grown. Other faces, endings or oxygen contents can give very different values."], "caution": "Some of these results are doubtful; see the notes after them.", "substrate": {"formula": "Hf2N2S", "space_group": "P-3m1", "lattice_lengths_A": [3.571, 3.571, 6.394], "face": "(0001)", "cells_in_the_ending": 1, "outer_planes_before_relaxing": "N, Hf at 0.4 Å, S at 2.3 Å", "on_the_relaxed_bare_face": "each element's outermost atom lies at a depth of 0.0 Å for N, 0.5 Å for Hf and 2.4 Å for S", "hse06_gap_eV": 1.75, "r2scan_rvv10_gap_without_spin_orbit_coupling_eV": 1.18, "spin_orbit_coupling_included": true, "bare_ionisation_energy_eV": 6.06, "bare_electron_affinity_eV": 4.31}, "film": {"formula": "SiC", "space_group": "P6_3mc (6H)", "lattice_lengths_A": [3.074, 3.074, 15.086], "face": "(0001)B", "cells_in_the_ending": 4, "outer_planes_before_relaxing": "Si, C₄ at 1.9 Å, Si₄ at 2.5 Å", "on_the_relaxed_bare_face": "each element's outermost atom lies at a depth of 0.0 Å for Si and 0.9 Å for C", "note": "The lattice lengths are the unstrained crystal's, and the bare levels the strained film's.", "hse06_gap_eV": 2.91, "r2scan_rvv10_gap_without_spin_orbit_coupling_eV": 2.36, "spin_orbit_coupling_included": false, "bare_ionisation_energy_eV": 5.85, "bare_electron_affinity_eV": 2.94}, "fit": "4 cells of SiC(0001)B on 3 of Hf₂N₂S(0001), with [2-1-10] along [1-100], in 33.1 Å² and 132 atoms; the film is strained by +0.6% and +0.6% in the plane and −0.1% along its normal", "values": {"valence_offset_eV": 0.87, "conduction_offset_eV": 2.03, "work_of_separation_J_per_m2": 1.42, "shortest_distance_across_A": 1.75, "interface_dipole_eV": 0.67, "alignment": "staggered (type II), with the lower conduction edge in Hf₂N₂S and the higher valence edge in SiC"}, "standard_errors": {"work_of_separation_J_per_m2": 0.01, "valence_offset_eV": 0.13, "conduction_offset_eV": 0.13, "interface_dipole_eV": 0.12}, "definitions": {"valence_offset_eV": "The film's valence edge less the substrate's.", "conduction_offset_eV": "The film's conduction edge less the substrate's.", "work_of_separation_J_per_m2": "The energy to part the interface into two relaxed slabs, with the film still strained.", "shortest_distance_across_A": "The shortest distance between an atom of the substrate and one of the film.", "interface_dipole_eV": "How far joining raises the film's levels against the substrate's, from where a common vacuum level puts them.", "standard_errors": "Rough allowances for tied endings, a field in a slab, charge in r²SCAN's bands or a semimetal's gap on the k-mesh. They aren't statistical, and leave out the method's own error."}, "search": ["the learned potential PET-MAD, with D3's dispersion, relaxed 30 placings of 3 pairs of endings, and has a work of separation of 1.62 J/m² for this one", "Hf₂N₂S ends, before relaxing and in one cell of its face, in N, Hf at 0.4 Å, S at 2.3 Å", "SiC(0001)B is made neutral by a partly filled outer plane, and ends, before relaxing and in 4 cells of its face, in Si, C₄ at 1.9 Å, Si₄ at 2.5 Å"], "other_endings": ["in the same DFT with SiC ending in another arrangement of the same planes, which ranks 0.02 J/m² behind: valence offset +0.80 eV, conduction offset +1.96 eV, dipole +0.67 eV and work of separation 1.43 J/m², with a bare ionisation energy of 5.93 eV for SiC and Si–N nearest across (its joined cell's furthest atom, of Si, moved 1.99 Å; less sure, for a field in a slab, next to no gap in the joined cell, states deep in a bare slab's gap, a rearranged joined cell and a rearranged bare slab)", "in the same DFT with SiC ending in C₃, Si₄ at 0.6 Å, C₄ at 2.5 Å, which ranks 0.31 J/m² behind: valence offset −0.73 eV, conduction offset +0.43 eV, dipole +0.61 eV and work of separation 1.94 J/m², with a bare ionisation energy of 7.41 eV for SiC and C–N nearest across (its joined cell's furthest atom, of N, moved 0.36 Å; less sure, for a field in a slab, next to no gap in the joined cell and states deep in a bare slab's gap)", "another pair of endings ties with the first in this ranking, so its values could have come first"], "bonding": "shortest distance across 1.75 Å (Si–N, the film's atom first); contacts within 1.17 times their covalent radii and 0.7 Å of both atoms' shortest: Si–N 3.0 per nm² at 1.75 Å", "structure": {"cell_A": [[0.0, 6.185, 0.0], [-5.356, -3.092, 0.0], [0.0, 0.0, 60.48]], "symbols": "N Hf S Hf N N Hf S Hf N N Hf S Hf N N Hf S Hf N N Hf S Hf N N Hf S Hf N N Hf S Hf N N Hf S Hf N N Hf S Hf N N Hf S Hf N N Hf S Hf N N Hf S Hf N Si Si Si C C C C Si Si Si Si C C C C Si Si Si Si C C C C Si Si Si Si C C C C Si Si Si Si C C C C Si Si Si Si C C C C Si Si Si Si C C C C Si Si Si Si C C C C Si Si Si Si C C C C Si", "substrate_atoms": 60, "positions_from_the_learned_potential_A": [[-3.57, 2.06, 6.62], [-1.79, 1.03, 7.16], [-3.57, 0.0, 9.05], [-3.57, 2.06, 10.94], [-1.79, 1.03, 11.39], [-3.57, 2.06, 13.11], [-1.79, 1.03, 13.55], [-3.57, -0.0, 15.44], [-3.57, 2.06, 17.34], [-1.79, 1.03, 17.78], [-3.57, 2.06, 19.5], [-1.79, 1.03, 19.95], [-3.57, -0.0, 21.84], [-3.57, 2.06, 23.73], [-1.79, 1.03, 24.17], [-3.57, 2.06, 25.9], [-1.78, 1.03, 26.31], [-3.57, -0.02, 28.27], [-3.58, 1.96, 30.08], [-1.79, 1.02, 30.6], [-0.0, 2.06, 6.62], [-3.57, -2.06, 7.16], [-5.35, -3.09, 9.05], [-0.0, 2.06, 10.94], [-3.57, -2.06, 11.39], [-0.0, 2.06, 13.11], [-3.57, -2.06, 13.55], [0.0, 0.0, 15.44], [-0.0, 2.06, 17.34], [-3.57, -2.06, 17.78], [-0.0, 2.06, 19.5], [-3.57, -2.06, 19.95], [0.0, 0.0, 21.84], [-0.0, 2.06, 23.73], [-3.57, -2.06, 24.17], [-0.0, 2.06, 25.9], [-3.57, 4.12, 26.31], [-5.34, 3.1, 28.27], [-0.08, 2.11, 30.08], [-3.57, 4.12, 30.73], [-1.79, -1.03, 6.62], [-0.0, 4.12, 7.16], [-1.78, 3.1, 9.05], [-1.79, -1.03, 10.94], [-0.0, 4.12, 11.39], [-1.79, 5.15, 13.11], [-0.0, 4.12, 13.55], [-1.79, 3.09, 15.44], [-1.79, 5.15, 17.34], [-0.0, 4.12, 17.78], [-1.79, 5.15, 19.5], [-0.0, 4.12, 19.95], [-1.79, 3.09, 21.84], [-1.79, 5.15, 23.73], [-0.0, 4.12, 24.17], [-1.79, 5.15, 25.9], [-5.36, 1.03, 26.31], [-1.8, 3.1, 28.27], [-1.7, 5.19, 30.08], [-5.36, 1.02, 30.6], [-0.94, -0.52, 53.85], [-3.55, -2.03, 53.86], [-3.55, 0.98, 53.85], [-1.81, 0.99, 53.57], [-1.81, 4.15, 53.58], [-4.47, 2.57, 53.61], [-4.43, -0.53, 53.57], [-1.79, 1.03, 51.69], [-1.79, 4.11, 51.69], [-4.47, 2.57, 51.6], [-4.47, -0.52, 51.69], [-0.01, 1.03, 51.06], [-0.01, 4.12, 51.06], [-2.68, 2.57, 51.06], [-2.68, -0.52, 51.04], [-0.0, 1.03, 49.16], [-0.0, 4.12, 49.16], [-2.68, 2.57, 49.16], [-2.68, -0.52, 49.16], [-1.79, 1.03, 48.53], [-1.79, 4.12, 48.53], [-4.47, 2.57, 48.53], [-4.47, -0.52, 48.53], [-1.79, 1.03, 46.64], [-1.79, 4.12, 46.64], [-4.47, 2.57, 46.64], [-4.47, -0.52, 46.64], [-0.9, 2.57, 46.02], [-0.9, 5.67, 46.02], [-3.58, 4.12, 46.02], [-3.58, 1.03, 46.02], [-0.9, 2.57, 44.13], [-0.9, -0.52, 44.13], [-3.58, -2.06, 44.13], [-3.58, 1.03, 44.13], [-0.01, 1.03, 43.51], [-0.01, 4.12, 43.51], [-2.69, 2.57, 43.51], [-2.69, -0.52, 43.51], [-0.01, 1.03, 41.62], [-0.01, 4.12, 41.62], [-2.69, 2.57, 41.62], [-2.69, -0.52, 41.62], [-0.9, 2.57, 40.99], [-0.9, -0.52, 40.99], [-3.58, -2.07, 40.99], [-3.58, 1.03, 40.99], [-0.9, 2.57, 39.1], [-0.9, 5.67, 39.1], [-3.58, 4.12, 39.1], [-3.58, 1.03, 39.1], [-1.79, 1.03, 38.48], [-1.79, 4.12, 38.48], [-4.47, 2.57, 38.48], [-4.47, -0.52, 38.48], [-1.79, 1.03, 36.61], [-1.78, 4.12, 36.58], [-4.47, 2.56, 36.58], [-4.48, -0.51, 36.58], [-5.36, -2.07, 36.03], [-0.0, 4.12, 35.85], [-2.68, 2.58, 36.03], [-2.69, -0.52, 36.03], [-0.08, 1.02, 34.15], [-0.0, 4.12, 33.78], [-2.64, 2.51, 34.15], [-2.65, -0.45, 34.15], [-1.79, 1.02, 33.65], [-1.91, 4.13, 33.42], [-4.39, 2.67, 33.42], [-4.42, -0.64, 33.42], [-3.57, 4.12, 32.46]], "relaxed_positions_A": [[-3.57, 2.06, 6.62], [-1.79, 1.03, 7.16], [-3.57, 0.0, 9.05], [-3.57, 2.06, 10.94], [-1.79, 1.03, 11.39], [-3.57, 2.06, 13.11], [-1.79, 1.03, 13.55], [-3.57, 0.0, 15.44], [-3.57, 2.06, 17.34], [-1.79, 1.03, 17.78], [-3.57, 2.06, 19.5], [-1.79, 1.03, 19.95], [-3.57, 0.0, 21.84], [-3.57, 2.06, 23.73], [-1.79, 1.03, 24.17], [-3.57, 2.06, 25.91], [-1.79, 1.03, 26.32], [-3.57, -0.02, 28.27], [-3.58, 1.98, 30.11], [-1.79, 1.03, 30.57], [-0.0, 2.06, 6.62], [-3.57, -2.06, 7.16], [-5.35, -3.09, 9.05], [-0.0, 2.06, 10.94], [-3.57, -2.06, 11.39], [0.0, 2.06, 13.11], [-3.57, -2.06, 13.55], [0.0, 0.0, 15.44], [0.0, 2.06, 17.34], [-3.57, -2.06, 17.78], [0.0, 2.06, 19.5], [-3.57, -2.06, 19.95], [0.0, 0.0, 21.84], [0.0, 2.06, 23.73], [-3.57, -2.06, 24.17], [-0.0, 2.06, 25.91], [-3.57, 4.12, 26.32], [-5.34, 3.09, 28.27], [-0.07, 2.11, 30.11], [-3.57, 4.12, 30.71], [-1.79, -1.03, 6.62], [-0.0, 4.12, 7.16], [-1.78, 3.1, 9.05], [-1.79, -1.03, 10.94], [0.0, 4.12, 11.39], [-1.79, 5.15, 13.11], [0.0, 4.12, 13.55], [-1.79, 3.09, 15.44], [-1.79, 5.15, 17.34], [0.0, 4.12, 17.78], [-1.79, 5.15, 19.5], [0.0, 4.12, 19.95], [-1.79, 3.09, 21.84], [-1.79, 5.15, 23.73], [0.0, 4.12, 24.17], [-1.78, 5.15, 25.91], [-5.36, 1.03, 26.32], [-1.8, 3.1, 28.27], [-1.71, 5.19, 30.11], [-5.36, 1.03, 30.59], [-0.94, -0.52, 53.84], [-3.55, -2.03, 53.84], [-3.55, 0.98, 53.84], [-1.81, 0.99, 53.56], [-1.81, 4.15, 53.56], [-4.47, 2.57, 53.6], [-4.43, -0.53, 53.56], [-1.78, 1.03, 51.68], [-1.78, 4.11, 51.68], [-4.47, 2.57, 51.59], [-4.47, -0.52, 51.68], [-0.0, 1.03, 51.05], [-0.0, 4.11, 51.05], [-2.68, 2.57, 51.05], [-2.68, -0.52, 51.03], [-0.0, 1.03, 49.14], [-0.0, 4.12, 49.14], [-2.68, 2.57, 49.14], [-2.68, -0.52, 49.14], [-1.79, 1.03, 48.52], [-1.79, 4.12, 48.52], [-4.46, 2.57, 48.52], [-4.46, -0.52, 48.52], [-1.79, 1.03, 46.63], [-1.79, 4.12, 46.63], [-4.47, 2.57, 46.63], [-4.47, -0.52, 46.63], [-0.9, 2.57, 46.01], [-0.9, 5.66, 46.01], [-3.57, 4.12, 46.01], [-3.57, 1.03, 46.01], [-0.9, 2.57, 44.12], [-0.9, -0.52, 44.12], [-3.57, -2.07, 44.12], [-3.57, 1.03, 44.12], [-0.0, 1.03, 43.5], [-0.0, 4.12, 43.5], [-2.68, 2.57, 43.5], [-2.68, -0.52, 43.5], [-0.0, 1.03, 41.6], [-0.0, 4.12, 41.6], [-2.68, 2.57, 41.6], [-2.68, -0.52, 41.6], [-0.9, 2.57, 40.98], [-0.9, -0.52, 40.98], [-3.58, -2.07, 40.98], [-3.58, 1.03, 40.98], [-0.9, 2.57, 39.09], [-0.9, 5.66, 39.09], [-3.57, 4.12, 39.09], [-3.57, 1.03, 39.09], [-1.79, 1.03, 38.47], [-1.79, 4.12, 38.47], [-4.47, 2.57, 38.47], [-4.47, -0.52, 38.47], [-1.79, 1.03, 36.59], [-1.78, 4.12, 36.56], [-4.47, 2.56, 36.56], [-4.47, -0.51, 36.56], [-5.35, -2.07, 36.01], [-0.0, 4.12, 35.83], [-2.68, 2.58, 36.01], [-2.69, -0.52, 36.01], [-0.08, 1.02, 34.14], [-0.0, 4.12, 33.8], [-2.63, 2.51, 34.14], [-2.65, -0.45, 34.14], [-1.79, 1.03, 33.59], [-1.9, 4.14, 33.38], [-4.39, 2.66, 33.38], [-4.43, -0.63, 33.38], [-3.57, 4.12, 32.46]], "largest_force_eV_per_A": 0.033}, "notes_on_the_results": {"warnings": ["The slab of SiC carries a field, by which its levels are put 0.80 eV higher at the interface than in its middle. The values are less sure for that.", "Alone, the slab of SiC has states deep in its gap, as a face that isn't fully reconstructed does. Its bare levels, the dipole and the work may therefore be far from a real surface's, and so may the line-up where the crystals hardly bond.", "The joined cell has next to no gap in r²SCAN, so the offsets depend on how the states there are filled.", "The joined cell has rearranged, moving an atom of Si in SiC by 2.0 Å, and another search could end elsewhere.", "Alone, the slab of SiC has rearranged, moving an atom of Si by 2.0 Å, much as in the joined cell. Its bare levels are that slab's, and the work is measured against it.", "The comparison with measurements ranked the pairs of endings by their works of separation less the learned potential's costs of cutting their faces, and wasn't repeated with this ranking."]}, "run_times": ["structure search with the learned potential PET-MAD and D3 (132 atoms): 409 s on 16 vCPUs (AMD EPYC).", "r²SCAN+rVV10 potentials and edges of a bulk crystal in our DFT code, 2 runs (5 to 12 atoms): 5 to 10 s each on 16 vCPUs (AMD EPYC).", "HSE06 band edges of a bulk crystal in our DFT code, 2 runs (5 to 12 atoms): 7 to 13 s each on 16 vCPUs (AMD EPYC, Intel Xeon).", "r²SCAN+rVV10 relaxation of a slab in our DFT code, 7 runs (60 to 132 atoms): 91 to 689 s each on 16 vCPUs (Intel Xeon).", "r²SCAN+rVV10 single point of a slab in our DFT code, 7 runs (60 to 132 atoms): 25 to 311 s each on 16 vCPUs (AMD EPYC, Intel Xeon).", "r²SCAN+rVV10 single points of two or three slabs that differ in their far faces, for the ranking, in our DFT code, 2 runs (72 to 120 atoms): 134 to 238 s each on 16 vCPUs (Intel Xeon).", "HSE06 band edges of Hf₂N₂S, at listed points and over the zone, in our DFT code (5 atoms): 13 s on 16 vCPUs (AMD EPYC).", "HSE06 band edges of SiC, at listed points and over the zone, in our DFT code (12 atoms): 10 s on 16 vCPUs (AMD EPYC)."]}